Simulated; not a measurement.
{"formula": "NiHf2S4", "space_group": "Cm", "property": "infrared spectrum", "method": {"name": "r²SCAN, from the harmonic vibrations at Γ and the Born charges", "program": "dft", "known_error": "In our tests of r²SCAN on 200 measured infrared and Raman lines of 41 crystals, half of the frequencies were within 1.6% and nine in ten within 7%, soft ones worst, but no intensity was compared with a measurement."}, "notes": ["By symmetry, the optical modes are 12A′ + 6A″, seen in both Raman and infrared spectra.", "Only a few kinds of bond are examined in naming a mode's motion, so it may also stretch others.", "The lines are at their harmonic, transverse frequencies. Stability away from Γ wasn't calculated. Intensities are areas, averaged over directions and for a mole of the formula as it's written. A relative one has the largest as 100. Brackets give the direction of the field that is absorbed. Only the main shares of the kinetic energy are given.", "The values leave out spin–orbit coupling."], "caution": "Some of these results are doubtful; see the notes after them.", "structure": {"cell": {"a": 13.202, "b": 3.657, "c": 6.251, "beta": 118.33}, "sites": [["Ni", "2a", 0, 0, 0], ["Hf", "2a", 0.1776, 0, 0.5025], ["Hf", "2a", 0.6718, 0, 0.0093], ["S", "2a", 0.0508, 0, 0.7089], ["S", "2a", 0.3012, 0, 0.2972], ["S", "2a", 0.5464, 0, 0.2173], ["S", "2a", 0.8017, 0, 0.798]], "relaxed_in": "r²SCAN", "starting_structure": "a guess, made by putting other elements into another crystal's structure, and relaxing or resizing it with learned potentials"}, "values": {"infrared_active_lines": 18, "strongest_line_cm-1": null}, "ground_state": {"method": "r²SCAN", "program": "dft", "energy_above_hull_meV_per_atom": 13, "magnetic_order": "none"}, "notes_on_the_results": {"notes": ["In r²SCAN the least direct gap is only 0.29 eV, under our limit of 0.3 eV, below which the response to a field may not be converged. So the spectrum's numbers are only as calculated, and none but the number of lines counts as a value.", "The second strongest line, at 218 cm⁻¹, is 92% as strong as the strongest, so a small error could make them change places.", "The Born charges, as means over directions and each element's atoms, are −1.32 for Ni, 4.82 for Hf and −2.08 for S. A line's dipole needn't follow from the mean Born charges, since their principal values run from −2.25 to −0.16 for Ni, from 1.83 to 7.69 for Hf and from −3.10 to −0.86 for S.", "The remaining notes are on the crystal's structure and ground state.", "In r²SCAN, a gap as narrow as this crystal's is often half the real one, or less."]}, "run_times": {"this_property": ["r²SCAN DFPT Γ-point phonons, permittivity and Born charges with their ground state (7 atoms, 288 k-points, further k-points of its own for the field's response): 92 s on 16 vCPUs (AMD EPYC)."]}}